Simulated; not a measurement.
{"material": "P6₃/mmc Ti₂InN(0001) on Fdd2 Au₂O₃(010)", "family": "metals on semiconductors and insulators", "design": {"substrate": "Au2O3", "film": "Ti2InN", "fit": 1}, "method": "One abrupt interface between two stoichiometric slabs in vacuum, at 0 K, with the film strained to the substrate. Indices are on the axes of each space group's standard setting. Each crystal was relaxed beforehand in r²SCAN+rVV10 in VASP. The learned potential PET-MAD ranked its faces and endings, and with D3 chose the arrangement, and but for magnetic metals and some other magnets set the film's thinning and inner displacements and each slab's far face, which DFT holds as they are. r²SCAN+rVV10 in our DFT code (PAW, 480 eV, dipole correction) relaxed up to 6 Å on each side of the interface, and the same atoms of each slab alone, for up to three pairs of endings. The values are those of the pair with the highest work of separation less the cost of its two cuts, which is the potential's less what the bare slabs gain in DFT. Band edges are those of the unstrained bulk crystals in HSE06, plus any spin–orbit shift from r²SCAN in VASP, lined up by the atoms' potentials in each slab's middle, and followed to the interface along any field there.", "check_against_measurements": {"summary": "The barriers were compared with published measurements on 249 pairs, whatever face was measured and with a pair's two barriers related by its measured gap, and were 0.45 eV off for electrons and 0.53 for holes (root mean square), with the largest misses on wide gaps. Their differences between two substrates under one metal beat predicting none, though for electrons only narrowly without the gaps of over 5 eV, but those between two metals on one substrate didn't: they were 0.44 eV off against 0.38, though 70% of those measured at 0.2 eV or more had the right sign. The works were compared with those of 62 pairs, mostly from liquid drops on ceramics or glass and then raised by 28% (the median by which the solid metals' calculated surface energies exceed their liquids' measured surface tensions), and were 0.76 J/m² too high on average, most of all on nitrides, SiC and diamond, and their differences were worse than predicting none (1.04 against 0.54 J/m²). The dipole is unchecked. Where two metals' barriers were calculated to differ by 0.65 eV or more, the measured difference was typically a third of that, so a ranking of metals is the calculation's, and may not hold in real contacts. The 25 electron barriers that were calculated at 0.6 eV or less, with 1.5 eV or more for holes, were 0.5 eV too low on average. About a fifth of the library was added after this comparison: most of its magnets, ordered alloys and semimetals, every crystal of over 24 atoms, and those with Pr, Nd or a noble gas. Eleven electron barriers with those metals, seven of them Cr's, were then 0.77 eV off, or 0.43 without Cr on BN, which was 2.2 eV too low. Three more were stopped unfinished.", "properties": {"electron barrier": {"bar": "missed, with an error in a change of substrate of 0.63 eV, against a bar of 0.40 and 1.31 for predicting no change", "least_change_taken_as_resolved": "0.65 eV"}, "hole barrier": {"bar": "missed, with an error in a change of substrate of 0.80 eV, against a bar of 0.40 and 1.71 for predicting no change", "least_change_taken_as_resolved": "0.8 eV"}}, "failed": {"a barrier's change between two metals on one substrate": "an error of 0.44 eV, against a bar of 0.40 and 0.38 for predicting no change", "work of separation": "an error in a change of 1.04 J/m², against a bar of 0.45 and 0.54 for predicting no change"}}, "known_limit": "Against measurements of liquid metals on crystals with a gap, this method's works of separation did worse than predicting no change. They are those of ideal, clean faces, and can be many times the measured ones, above all on diamond, SiC and nitrides. Our DFT code often warns that a k-mesh, which is shifted off Γ, lacks the crystal's symmetry. For 107 bulk crystals with that warning, the HSE06 gaps were within 0.1 eV of VASP's. Its effect on the slabs is untested.", "warnings": ["Nothing tests how far the two crystals would react in time, or whether this interface could be grown. Other faces, endings or oxygen contents can give very different values."], "caution": "Some of these results are doubtful; see the notes after them.", "substrate": {"formula": "Au2O3", "space_group": "Fdd2", "lattice_lengths_A": [10.542, 12.862, 3.847], "face": "(010)", "cells_in_the_ending": 1, "outer_planes_before_relaxing": "O, Au at 0.5 Å, O at 1.1 Å, Au at 1.6 Å", "on_the_relaxed_bare_face": "each element's outermost atom lies at a depth of 0.0 Å for O and 0.5 Å for Au", "hse06_gap_eV": 2.5, "r2scan_rvv10_gap_without_spin_orbit_coupling_eV": 1.28, "spin_orbit_coupling_included": true, "bare_ionisation_energy_eV": 7.56, "bare_electron_affinity_eV": 5.06}, "film": {"formula": "Ti2InN", "space_group": "P6_3/mmc", "lattice_lengths_A": [3.065, 3.065, 13.999], "face": "(0001)", "cells_in_the_ending": 1, "outer_planes_before_relaxing": "Ti, N at 1.1 Å, Ti at 2.2 Å", "on_the_relaxed_bare_face": "each element's outermost atom lies at a depth of 0.0 Å for Ti, 1.1 Å for N and 4.6 Å for In", "note": "The lattice lengths are the unstrained crystal's, and the bare levels the strained film's.", "bare_work_function_eV": 4.87}, "fit": "10 cells of Ti₂InN(0001) on 4 of Au₂O₃(010), with [5-4-10] along [10-3], in 81.1 Å² and 220 atoms; the film is strained by +3.6% and −3.8% in the plane and +0.2% along its normal", "values": {"electron_barrier_eV": 1.09, "hole_barrier_eV": 1.41, "work_of_separation_J_per_m2": 9.88, "shortest_distance_across_A": 1.9, "interface_dipole_eV": -1.27}, "standard_errors": {}, "definitions": {"electron_barrier_eV": "The substrate's conduction edge less the Fermi level.", "hole_barrier_eV": "The Fermi level less the substrate's valence edge.", "work_of_separation_J_per_m2": "The energy to part the interface into two relaxed slabs, with the film still strained.", "shortest_distance_across_A": "The shortest distance between an atom of the substrate and one of the film.", "interface_dipole_eV": "How far joining raises the film's levels against the substrate's, from where a common vacuum level puts them."}, "search": ["the learned potential PET-MAD, with D3's dispersion, relaxed 32 placings of 2 pairs of endings, and has a work of separation of 10.41 J/m² for this one", "Au₂O₃ ends, before relaxing and in one cell of its face, in O, Au at 0.5 Å, O at 1.1 Å, Au at 1.6 Å", "Ti₂InN ends, before relaxing and in one cell of its face, in Ti, N at 1.1 Å, Ti at 2.2 Å"], "other_endings": [], "bonding": "shortest distance across 1.90 Å (Ti–O, the film's atom first); contacts within 1.17 times their covalent radii and 0.7 Å of both atoms' shortest: Ti–O 29.6 per nm² at 1.90–2.06 Å, Ti–Au 3.7 per nm² at 2.66–2.70 Å", "structure": {"cell_A": [[-5.77, 5.271, 0.0], [-9.617, -5.271, 0.0], [0.0, 0.0, 48.0]], "symbols": "O Au O Au O O Au O Au O O Au O Au O O Au O Au O O Au O Au O O Au O Au O O Au O Au O O Au O Au O O Au O Au O O Au O Au O O Au O Au O O Au O Au O O Au O Au O O Au O Au O O Au O Au O O Au O Au O O Au O Au O O Au O Au O O Au O Au O O Au O Au O O Au O Au O O Au O Au O O Au O Au O O Au O Au O O Au O Au O O Au O Au O O Au O Au O O Au O Au O In Ti N Ti In Ti N Ti In Ti N Ti In Ti N Ti In Ti N Ti In Ti N Ti In Ti N Ti In Ti N Ti In Ti N Ti In Ti N Ti In Ti N Ti In Ti N Ti In Ti N Ti In Ti N Ti In Ti N Ti In Ti N Ti In Ti N Ti In Ti N Ti In Ti N Ti In Ti N Ti", "substrate_atoms": 140, "positions_from_the_learned_potential_A": [[-6.6, -2.61, 6.58], [-10.98, 1.39, 7.1], [-9.62, -0.0, 7.36], [-6.93, -1.42, 8.1], [-10.21, 2.45, 8.72], [-7.24, -0.18, 9.74], [-9.67, 1.24, 10.22], [-6.49, -2.64, 10.81], [-3.87, -1.23, 11.38], [-9.14, 0.19, 11.86], [-10.1, 2.83, 12.96], [-8.68, 1.4, 13.43], [-11.28, 0.0, 14.01], [-4.83, -1.4, 14.6], [-6.25, -2.83, 15.07], [-5.29, -0.19, 16.17], [-11.56, 1.23, 16.64], [-10.32, 2.64, 17.23], [-5.79, -1.23, 17.82], [-11.06, 0.19, 18.29], [-6.25, -2.44, 19.39], [-10.6, 1.4, 19.86], [-9.36, 0.0, 20.45], [-6.75, -1.4, 21.03], [-10.1, 2.44, 21.5], [-7.21, -0.19, 22.6], [-9.69, 1.27, 23.12], [-6.51, -2.58, 23.69], [-3.91, -1.16, 24.26], [-9.23, 0.16, 24.73], [-4.2, -2.03, 26.02], [-9.37, 0.54, 26.72], [-12.46, 0.82, 28.76], [-6.18, -2.13, 26.38], [-9.75, -4.49, 28.77], [-8.52, 2.66, 6.58], [-7.13, 1.39, 7.1], [-5.77, -0.0, 7.36], [-3.08, -1.42, 8.1], [-6.37, 2.45, 8.72], [-3.39, -0.18, 9.74], [-5.82, 1.24, 10.22], [-8.41, 2.63, 10.81], [-5.8, 4.04, 11.38], [-5.29, 0.19, 11.86], [-6.25, 2.83, 12.96], [-4.83, 1.4, 13.43], [-7.43, 0.0, 14.01], [-6.75, 3.87, 14.6], [-8.17, 2.44, 15.07], [-1.44, -0.19, 16.17], [-7.72, 1.23, 16.64], [-6.47, 2.64, 17.23], [-7.72, 4.04, 17.82], [-7.21, 0.19, 18.29], [-8.17, 2.83, 19.39], [-6.75, 1.4, 19.86], [-5.51, 0.0, 20.45], [-2.91, -1.4, 21.03], [-6.25, 2.44, 21.5], [-3.36, -0.19, 22.6], [-5.82, 1.25, 23.1], [-8.44, 2.67, 23.7], [-5.74, 4.09, 24.3], [-5.21, 0.3, 24.8], [-5.98, 3.16, 26.06], [-3.76, 1.54, 25.63], [-7.99, -1.87, 28.83], [-7.95, 3.0, 26.3], [-9.36, 0.79, 28.77], [-4.68, 2.66, 6.58], [-3.28, 1.39, 7.1], [-1.93, -0.0, 7.36], [-5.01, 3.85, 8.1], [-12.14, -2.82, 8.72], [-14.93, -0.18, 9.74], [-1.97, 1.24, 10.22], [-4.56, 2.63, 10.81], [-11.57, -1.23, 11.38], [-1.44, 0.19, 11.86], [-12.02, -2.44, 12.96], [-10.6, -3.87, 13.43], [-3.59, 0.0, 14.01], [-12.52, -1.4, 14.6], [-4.33, 2.44, 15.07], [-12.98, -0.19, 16.17], [-3.87, 1.23, 16.64], [-12.24, -2.64, 17.23], [-13.49, -1.23, 17.82], [-3.36, 0.19, 18.29], [-4.33, 2.83, 19.39], [-2.91, 1.4, 19.86], [-1.66, 0.0, 20.45], [-4.83, 3.87, 21.03], [-12.02, -2.83, 21.5], [-14.91, -0.19, 22.6], [-1.9, 1.21, 23.09], [-4.57, 2.68, 23.57], [-11.57, -1.26, 24.22], [-1.2, 0.32, 24.85], [-11.96, -2.31, 25.88], [-9.45, -3.59, 25.72], [-4.94, -1.86, 28.85], [-4.61, 3.35, 27.77], [-6.31, 0.71, 28.81], [-10.45, -2.61, 6.58], [-9.05, -3.88, 7.1], [-13.47, -0.0, 7.36], [-10.78, -1.42, 8.1], [-8.29, -2.82, 8.72], [-11.08, -0.18, 9.74], [-7.74, -4.04, 10.22], [-10.33, -2.64, 10.81], [-7.72, -1.23, 11.38], [-12.98, 0.19, 11.86], [-8.17, -2.44, 12.96], [-12.52, 1.4, 13.43], [-15.13, 0.0, 14.01], [-8.68, -1.4, 14.6], [-10.1, -2.83, 15.07], [-9.14, -0.19, 16.17], [-9.64, -4.04, 16.64], [-8.39, -2.64, 17.23], [-9.64, -1.23, 17.82], [-14.91, 0.19, 18.29], [-10.1, -2.44, 19.39], [-8.68, -3.87, 19.86], [-13.2, 0.0, 20.45], [-10.6, -1.4, 21.03], [-8.17, -2.83, 21.5], [-11.06, -0.19, 22.6], [-7.71, -4.02, 23.1], [-10.3, -2.61, 23.59], [-7.79, -1.17, 24.25], [-12.94, 0.1, 24.72], [-8.2, -2.0, 26.06], [-12.75, 0.52, 26.71], [-7.68, 3.4, 28.84], [-11.1, -1.86, 27.79], [-3.21, 0.67, 28.77], [-9.75, -4.52, 41.42], [-9.62, -2.76, 38.95], [-11.21, -3.64, 37.85], [-9.73, -4.52, 36.74], [-9.59, -2.76, 34.38], [-9.75, -4.53, 32.03], [-11.22, -3.66, 30.91], [-9.5, -2.74, 29.71], [-12.44, 0.75, 41.42], [-6.54, -2.76, 38.95], [-8.13, -3.64, 37.85], [-12.42, 0.75, 36.74], [-6.51, -2.76, 34.38], [-12.43, 0.73, 32.03], [-8.14, -3.65, 30.96], [-6.49, -2.71, 29.76], [-11.1, -1.89, 41.42], [-10.96, -0.13, 38.95], [-12.56, -1.01, 37.85], [-11.07, -1.88, 36.74], [-10.93, -0.13, 34.38], [-11.09, -1.89, 32.0], [-12.55, -1.02, 30.9], [-10.94, -0.09, 29.75], [-4.94, -1.89, 41.42], [-4.81, -0.13, 38.95], [-6.4, -1.01, 37.85], [-4.92, -1.88, 36.74], [-4.78, -0.13, 34.38], [-4.95, -1.9, 32.07], [-6.42, -1.01, 30.99], [-4.74, -0.08, 29.63], [-9.37, 0.75, 41.42], [-9.23, 2.51, 38.95], [-10.83, 1.63, 37.85], [-9.34, 0.75, 36.74], [-9.2, 2.51, 34.38], [-9.35, 0.74, 32.04], [-10.83, 1.63, 30.97], [-9.21, 2.54, 29.78], [-8.02, -1.89, 41.42], [-7.89, -0.13, 38.95], [-9.48, -1.01, 37.85], [-7.99, -1.88, 36.74], [-7.86, -0.13, 34.38], [-8.03, -1.9, 32.06], [-9.49, -1.01, 30.94], [-7.85, -0.12, 29.76], [-7.64, 3.39, 41.42], [-1.73, -0.13, 38.95], [-3.32, -1.01, 37.85], [-7.61, 3.39, 36.74], [-1.7, -0.13, 34.38], [-7.61, 3.39, 32.05], [-3.35, -1.01, 30.99], [-1.59, -0.08, 29.63], [-6.29, 0.75, 41.42], [-6.15, 2.51, 38.95], [-7.75, 1.63, 37.85], [-6.26, 0.75, 36.74], [-6.12, 2.51, 34.38], [-6.26, 0.75, 32.05], [-7.75, 1.63, 30.97], [-6.22, 2.46, 29.76], [-4.56, 3.39, 41.42], [-14.04, -0.13, 38.95], [-6.02, 4.26, 37.85], [-4.53, 3.39, 36.74], [-14.01, -0.13, 34.38], [-4.53, 3.39, 32.0], [-6.02, 4.27, 30.92], [-14.01, -0.1, 29.74], [-3.21, 0.75, 41.42], [-3.08, 2.51, 38.95], [-4.67, 1.63, 37.85], [-3.19, 0.75, 36.74], [-3.05, 2.51, 34.38], [-3.2, 0.74, 32.04], [-4.67, 1.62, 30.92], [-3.09, 2.43, 29.76]], "relaxed_positions_A": [[-6.6, -2.61, 6.58], [-10.98, 1.39, 7.1], [-9.62, -0.0, 7.36], [-6.93, -1.42, 8.1], [-10.21, 2.45, 8.72], [-7.24, -0.18, 9.74], [-9.67, 1.24, 10.22], [-6.49, -2.64, 10.81], [-3.87, -1.23, 11.38], [-9.14, 0.19, 11.86], [-10.1, 2.83, 12.96], [-8.68, 1.4, 13.43], [-11.28, 0.0, 14.01], [-4.83, -1.4, 14.6], [-6.25, -2.83, 15.07], [-5.29, -0.19, 16.17], [-11.56, 1.23, 16.64], [-10.32, 2.64, 17.23], [-5.79, -1.23, 17.82], [-11.06, 0.19, 18.29], [-6.25, -2.44, 19.39], [-10.6, 1.4, 19.86], [-9.36, 0.0, 20.45], [-6.75, -1.4, 21.03], [-10.1, 2.44, 21.5], [-7.21, -0.19, 22.6], [-9.69, 1.26, 23.11], [-6.53, -2.59, 23.7], [-3.91, -1.17, 24.25], [-9.25, 0.15, 24.72], [-4.21, -2.07, 26.01], [-9.38, 0.54, 26.7], [-12.46, 0.85, 28.75], [-6.18, -2.11, 26.38], [-9.75, -4.47, 28.77], [-8.52, 2.66, 6.58], [-7.13, 1.39, 7.1], [-5.77, -0.0, 7.36], [-3.08, -1.42, 8.1], [-6.37, 2.45, 8.72], [-3.39, -0.18, 9.74], [-5.82, 1.24, 10.22], [-8.41, 2.63, 10.81], [-5.8, 4.04, 11.38], [-5.29, 0.19, 11.86], [-6.25, 2.83, 12.96], [-4.83, 1.4, 13.43], [-7.43, 0.0, 14.01], [-6.75, 3.87, 14.6], [-8.17, 2.44, 15.07], [-1.44, -0.19, 16.17], [-7.72, 1.23, 16.64], [-6.47, 2.64, 17.23], [-7.72, 4.04, 17.82], [-7.21, 0.19, 18.29], [-8.17, 2.83, 19.39], [-6.75, 1.4, 19.86], [-5.51, 0.0, 20.45], [-2.91, -1.4, 21.03], [-6.25, 2.44, 21.5], [-3.36, -0.19, 22.6], [-5.82, 1.24, 23.09], [-8.45, 2.65, 23.7], [-5.73, 4.09, 24.3], [-5.22, 0.28, 24.8], [-5.98, 3.16, 26.06], [-3.76, 1.55, 25.59], [-8.0, -1.85, 28.82], [-7.97, 3.03, 26.29], [-9.36, 0.81, 28.75], [-4.68, 2.66, 6.58], [-3.28, 1.39, 7.1], [-1.93, -0.0, 7.36], [-5.01, 3.85, 8.1], [-12.14, -2.82, 8.72], [-14.93, -0.18, 9.74], [-1.97, 1.24, 10.22], [-4.56, 2.63, 10.81], [-11.57, -1.23, 11.38], [-1.44, 0.19, 11.86], [-12.02, -2.44, 12.96], [-10.6, -3.87, 13.43], [-3.59, 0.0, 14.01], [-12.52, -1.4, 14.6], [-4.33, 2.44, 15.07], [-12.98, -0.19, 16.17], [-3.87, 1.23, 16.64], [-12.24, -2.64, 17.23], [-13.49, -1.23, 17.82], [-3.36, 0.19, 18.29], [-4.33, 2.83, 19.39], [-2.91, 1.4, 19.86], [-1.66, 0.0, 20.45], [-4.83, 3.87, 21.03], [-12.02, -2.83, 21.5], [-14.91, -0.19, 22.6], [-1.9, 1.2, 23.09], [-4.57, 2.66, 23.6], [-11.56, -1.27, 24.21], [-1.18, 0.31, 24.86], [-11.96, -2.32, 25.88], [-9.44, -3.58, 25.71], [-4.93, -1.84, 28.83], [-4.64, 3.39, 27.78], [-6.32, 0.72, 28.8], [-10.45, -2.61, 6.58], [-9.05, -3.88, 7.1], [-13.47, -0.0, 7.36], [-10.78, -1.42, 8.1], [-8.29, -2.82, 8.72], [-11.08, -0.18, 9.74], [-7.74, -4.04, 10.22], [-10.33, -2.64, 10.81], [-7.72, -1.23, 11.38], [-12.98, 0.19, 11.86], [-8.17, -2.44, 12.96], [-12.52, 1.4, 13.43], [-15.13, 0.0, 14.01], [-8.68, -1.4, 14.6], [-10.1, -2.83, 15.07], [-9.14, -0.19, 16.17], [-9.64, -4.04, 16.64], [-8.39, -2.64, 17.23], [-9.64, -1.23, 17.82], [-14.91, 0.19, 18.29], [-10.1, -2.44, 19.39], [-8.68, -3.87, 19.86], [-13.2, 0.0, 20.45], [-10.6, -1.4, 21.03], [-8.17, -2.83, 21.5], [-11.06, -0.19, 22.6], [-7.71, -4.03, 23.1], [-10.29, -2.63, 23.6], [-7.81, -1.17, 24.24], [-12.94, 0.08, 24.71], [-8.22, -1.98, 26.06], [-12.74, 0.52, 26.7], [-7.69, 3.42, 28.81], [-11.11, -1.81, 27.79], [-3.21, 0.69, 28.76], [-9.76, -4.52, 41.47], [-9.62, -2.76, 39.01], [-11.21, -3.64, 37.9], [-9.73, -4.52, 36.8], [-9.59, -2.76, 34.44], [-9.77, -4.53, 32.06], [-11.23, -3.65, 30.93], [-9.48, -2.71, 29.69], [-12.45, 0.75, 41.47], [-6.54, -2.76, 39.01], [-8.14, -3.64, 37.9], [-12.42, 0.75, 36.8], [-6.51, -2.76, 34.44], [-12.45, 0.74, 32.06], [-8.14, -3.63, 30.97], [-6.45, -2.66, 29.74], [-11.1, -1.89, 41.47], [-10.97, -0.13, 39.01], [-12.56, -1.01, 37.9], [-11.08, -1.88, 36.8], [-10.94, -0.13, 34.44], [-11.1, -1.89, 32.01], [-12.56, -1.01, 30.91], [-10.93, -0.06, 29.77], [-4.95, -1.89, 41.47], [-4.81, -0.13, 39.01], [-6.41, -1.01, 37.9], [-4.92, -1.88, 36.8], [-4.78, -0.13, 34.44], [-4.97, -1.89, 32.09], [-6.42, -0.99, 30.99], [-4.72, -0.06, 29.65], [-9.37, 0.75, 41.47], [-9.23, 2.51, 39.01], [-10.83, 1.63, 37.9], [-9.34, 0.75, 36.8], [-9.21, 2.51, 34.44], [-9.36, 0.75, 32.07], [-10.84, 1.65, 30.98], [-9.2, 2.58, 29.78], [-8.02, -1.89, 41.47], [-7.89, -0.13, 39.01], [-9.48, -1.01, 37.9], [-8.0, -1.88, 36.8], [-7.86, -0.13, 34.44], [-8.05, -1.9, 32.09], [-9.49, -1.0, 30.95], [-7.82, -0.09, 29.74], [-7.64, 3.39, 41.47], [-1.73, -0.13, 39.01], [-3.33, -1.01, 37.9], [-7.61, 3.39, 36.8], [-1.7, -0.13, 34.44], [-7.63, 3.41, 32.08], [-3.36, -0.99, 30.99], [-1.6, -0.06, 29.63], [-6.29, 0.75, 41.47], [-6.16, 2.51, 39.01], [-7.75, 1.63, 37.9], [-6.27, 0.75, 36.8], [-6.13, 2.51, 34.44], [-6.27, 0.76, 32.08], [-7.76, 1.63, 30.98], [-6.24, 2.48, 29.76], [-4.56, 3.39, 41.47], [-14.04, -0.13, 39.01], [-6.02, 4.26, 37.9], [-4.54, 3.39, 36.8], [-14.01, -0.13, 34.44], [-4.55, 3.4, 32.01], [-6.04, 4.27, 30.92], [-13.99, -0.05, 29.74], [-3.22, 0.75, 41.47], [-3.08, 2.51, 39.01], [-4.67, 1.63, 37.9], [-3.19, 0.75, 36.8], [-3.05, 2.51, 34.44], [-3.21, 0.74, 32.07], [-4.69, 1.63, 30.93], [-3.1, 2.45, 29.76]], "largest_force_eV_per_A": 0.058}, "notes_on_the_results": {"warnings": ["Alone, the slab of Au₂O₃ has states deep in its gap, as a face that isn't fully reconstructed does. Its bare levels, the dipole and the work may therefore be far from a real surface's, and so may the line-up where the crystals hardly bond.", "The joined cell has rearranged, moving an atom of O in Au₂O₃ by 4.0 Å, and another search could end elsewhere.", "The crystals have begun to react or mix, and the values include that. These atoms have lost at least half of their shortest bonds to their own crystal, and are bonded to the other: 8 O of Au₂O₃ (from Au to Ti) and 3 Au of Au₂O₃ (from O to Ti)."]}, "run_times": ["structure search with the learned potential PET-MAD and D3 (220 atoms): 667 s on 16 vCPUs (AMD EPYC).", "r²SCAN+rVV10 potentials and edges of a bulk crystal in our DFT code (10 atoms): 10 s on 16 vCPUs (AMD EPYC).", "HSE06 band edges of a bulk crystal in our DFT code (10 atoms): 13 s on 16 vCPUs (AMD EPYC).", "r²SCAN+rVV10 relaxation of a slab in our DFT code, 3 runs (80 to 220 atoms): 127 to 1,101 s each on 16 vCPUs (Intel Xeon).", "r²SCAN+rVV10 single point of a slab in our DFT code (220 atoms): 334 s on 60 vCPUs (AMD EPYC).", "r²SCAN+rVV10 single point of a slab in our DFT code, 2 runs (80 to 140 atoms): 199 to 335 s each on 16 vCPUs (Intel Xeon)."]}